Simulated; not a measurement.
{"material": "Pm-3m Fe₄N(111) on Fm-3m Rb₂S(111)", "family": "metals on semiconductors and insulators", "design": {"substrate": "Rb2S", "film": "Fe4N", "fit": 1}, "method": "One abrupt interface between two stoichiometric slabs in vacuum, at 0 K, with the film strained to the substrate. Indices are on the axes of each space group's standard setting. Each crystal was relaxed beforehand in r²SCAN+rVV10 in VASP. The learned potential PET-MAD ranked its faces and endings, and with D3 chose the arrangement, and but for magnetic metals and some other magnets set the film's thinning and inner displacements and each slab's far face, which DFT holds as they are. r²SCAN+rVV10 in our DFT code (PAW, 480 eV, dipole correction) relaxed up to 6 Å on each side of the interface, and the same atoms of each slab alone, for up to three pairs of endings. The values are those of the pair with the highest work of separation less the cost of its two cuts, which is the potential's less what the bare slabs gain in DFT. Band edges are those of the unstrained bulk crystals in HSE06, plus any spin–orbit shift from r²SCAN in VASP, lined up by the atoms' potentials in each slab's middle, and followed to the interface along any field there.", "check_against_measurements": {"summary": "The barriers were compared with published measurements on 249 pairs, whatever face was measured and with a pair's two barriers related by its measured gap, and were 0.45 eV off for electrons and 0.53 for holes (root mean square), with the largest misses on wide gaps. Their differences between two substrates under one metal beat predicting none, though for electrons only narrowly without the gaps of over 5 eV, but those between two metals on one substrate didn't: they were 0.44 eV off against 0.38, though 70% of those measured at 0.2 eV or more had the right sign. The works were compared with those of 62 pairs, mostly from liquid drops on ceramics or glass and then raised by 28% (the median by which the solid metals' calculated surface energies exceed their liquids' measured surface tensions), and were 0.76 J/m² too high on average, most of all on nitrides, SiC and diamond, and their differences were worse than predicting none (1.04 against 0.54 J/m²). The dipole is unchecked. Where two metals' barriers were calculated to differ by 0.65 eV or more, the measured difference was typically a third of that, so a ranking of metals is the calculation's, and may not hold in real contacts. The 25 electron barriers that were calculated at 0.6 eV or less, with 1.5 eV or more for holes, were 0.5 eV too low on average. About a fifth of the library was added after this comparison: most of its magnets, ordered alloys and semimetals, every crystal of over 24 atoms, and those with Pr, Nd or a noble gas. Eleven electron barriers with those metals, seven of them Cr's, were then 0.77 eV off, or 0.43 without Cr on BN, which was 2.2 eV too low. Three more were stopped unfinished.", "properties": {"electron barrier": {"bar": "missed, with an error in a change of substrate of 0.63 eV, against a bar of 0.40 and 1.31 for predicting no change", "least_change_taken_as_resolved": "0.65 eV"}, "hole barrier": {"bar": "missed, with an error in a change of substrate of 0.80 eV, against a bar of 0.40 and 1.71 for predicting no change", "least_change_taken_as_resolved": "0.8 eV"}}, "failed": {"a barrier's change between two metals on one substrate": "an error of 0.44 eV, against a bar of 0.40 and 0.38 for predicting no change", "work of separation": "an error in a change of 1.04 J/m², against a bar of 0.45 and 0.54 for predicting no change"}}, "known_limit": "Against measurements of liquid metals on crystals with a gap, this method's works of separation did worse than predicting no change. They are those of ideal, clean faces, and can be many times the measured ones, above all on diamond, SiC and nitrides. Our DFT code often warns that a k-mesh, which is shifted off Γ, lacks the crystal's symmetry. For 107 bulk crystals with that warning, the HSE06 gaps were within 0.1 eV of VASP's. Its effect on the slabs is untested.", "warnings": ["r²SCAN often makes a magnetic metal's moments too large, as it may Fe₄N's.", "Nothing tests how far the two crystals would react in time, or whether this interface could be grown. Other faces, endings or oxygen contents can give very different values."], "substrate": {"formula": "Rb2S", "space_group": "Fm-3m", "lattice_lengths_A": [7.717, 7.717, 7.717], "face": "(111)", "cells_in_the_ending": 1, "outer_planes_before_relaxing": "Rb, S at 1.1 Å, Rb at 2.2 Å", "on_the_relaxed_bare_face": "each element's outermost atom lies at a depth of 0.0 Å for Rb and 1.2 Å for S", "hse06_gap_eV": 2.96, "r2scan_rvv10_gap_without_spin_orbit_coupling_eV": 2.27, "spin_orbit_coupling_included": true, "bare_ionisation_energy_eV": 3.36, "bare_electron_affinity_eV": 0.4}, "film": {"formula": "Fe4N", "space_group": "Pm-3m", "lattice_lengths_A": [3.789, 3.789, 3.789], "face": "(111)", "cells_in_the_ending": 1, "outer_planes_before_relaxing": "N, Fe₄ at 1.1 Å, N at 2.2 Å", "on_the_relaxed_bare_face": "each element's outermost atom lies at a depth of 0.0 Å for N and 1.0 Å for Fe", "note": "The lattice lengths are the unstrained crystal's, and the bare levels the strained film's.", "bare_work_function_eV": 5.54}, "fit": "1 cell of Fe₄N(111) on 1 of Rb₂S(111), with [1-10] along [10-1], in 25.8 Å² and 45 atoms; the film is strained by +1.8% and +1.8% in the plane and −2.0% along its normal", "values": {"electron_barrier_eV": 2.45, "hole_barrier_eV": 0.51, "work_of_separation_J_per_m2": 0.41, "shortest_distance_across_A": 2.88, "interface_dipole_eV": 2.69}, "standard_errors": {"work_of_separation_J_per_m2": 0.02, "electron_barrier_eV": 0.15, "hole_barrier_eV": 0.15, "interface_dipole_eV": 0.28, "shortest_distance_across_A": 0.16}, "definitions": {"electron_barrier_eV": "The substrate's conduction edge less the Fermi level.", "hole_barrier_eV": "The Fermi level less the substrate's valence edge.", "work_of_separation_J_per_m2": "The energy to part the interface into two relaxed slabs, with the film still strained.", "shortest_distance_across_A": "The shortest distance between an atom of the substrate and one of the film.", "interface_dipole_eV": "How far joining raises the film's levels against the substrate's, from where a common vacuum level puts them.", "standard_errors": "Rough allowances for tied endings, a field in a slab, charge in r²SCAN's bands or a semimetal's gap on the k-mesh. They aren't statistical, and leave out the method's own error."}, "search": ["the learned potential PET-MAD, with D3's dispersion, relaxed 32 placings of 2 pairs of endings, and has a work of separation of 0.48 J/m² for this one", "Rb₂S ends, before relaxing and in one cell of its face, in Rb, S at 1.1 Å, Rb at 2.2 Å", "Fe₄N ends, before relaxing and in one cell of its face, in N, Fe₄ at 1.1 Å, N at 2.2 Å", "the potential has no spin, and was given Cr in place of Fe", "in the search, magnetic Fe₄N kept its bulk's structure throughout"], "other_endings": ["in the same DFT with Fe₄N ending in Fe₄, N at 1.1 Å, Fe₄ at 2.2 Å, which ranks 0.02 J/m² behind: electron barrier 2.15 eV, hole barrier 0.81 eV, dipole +2.14 eV and work of separation 0.38 J/m², with a bare work function of 4.69 eV for Fe₄N and Fe–Rb nearest across (its joined cell's furthest atom, of Fe, moved 0.38 Å)", "another pair of endings ties with the first, in this ranking or in the potential's alone, so its values could have come first"], "bonding": "shortest distance across 2.88 Å (N–Rb, the film's atom first); contacts within 1.17 times their covalent radii and 0.7 Å of both atoms' shortest: N–Rb 3.9 per nm² at 2.88 Å", "magnetism": ["bulk Fe₄N is ferromagnetic, with 2.7 to 3.1 µB on Fe and 10.9 µB for each formula unit, which came lowest from 6 collinear starts in VASP's r²SCAN before it was relaxed, by 132 meV for each magnetic atom; longer and non-collinear orders weren't tried, and the real crystal's may differ", "in our DFT code's spheres, which differ from VASP's, its magnetic atoms nearest the interface have 2.6 to 3.1 µB on Fe, against 2.6 to 3.1 µB on Fe at the bare face; inside the slab they have 2.5 to 3.1 µB on Fe", "with spins started as in the bulk, the joined cell has 67.5 µB, and its parts 67.3"], "moments_of_the_structures_atoms_bohr_magnetons": [-0.0, 0.0, 0.0, 0.0, 0.0, 0.0, 0.0, 0.0, 0.0, 0.0, 0.02, 0.0, 0.0, 0.17, 0.0, 3.19, 2.85, 2.85, 2.85, 0.05, 3.12, 2.53, 2.53, 2.53, 0.07, 3.1, 2.53, 2.53, 2.53, 0.07, 3.1, 2.5, 2.49, 2.5, 0.07, 3.12, 2.53, 2.53, 2.54, 0.11, 3.09, 2.59, 2.58, 2.58, 0.12], "structure": {"cell_A": [[5.457, 0.0, 0.0], [-2.728, 4.726, 0.0], [0.0, 0.0, 50.4]], "symbols": "Rb S Rb Rb S Rb Rb S Rb Rb S Rb Rb S Rb Fe Fe Fe Fe N Fe Fe Fe Fe N Fe Fe Fe Fe N Fe Fe Fe Fe N Fe Fe Fe Fe N Fe Fe Fe Fe N", "substrate_atoms": 15, "positions_from_the_learned_potential_A": [[2.73, 1.58, 7.65], [0.0, 3.16, 8.81], [0.0, 0.0, 9.97], [0.0, 3.15, 12.19], [0.0, 0.0, 13.31], [2.73, 1.58, 14.42], [0.0, 0.0, 16.65], [2.73, 1.58, 17.76], [0.0, 3.15, 18.88], [2.73, 1.58, 21.1], [0.0, 3.15, 22.22], [2.73, 4.72, 23.44], [-0.03, 3.15, 25.7], [2.69, 4.72, 26.66], [2.69, 1.56, 27.95], [2.69, 4.7, 42.75], [4.05, 2.34, 42.75], [1.32, 2.34, 42.75], [-0.04, 4.7, 42.75], [-0.04, 3.13, 41.68], [2.69, 1.55, 40.61], [1.32, 3.92, 40.61], [-1.41, 3.92, 40.61], [-0.04, 1.55, 40.61], [2.69, 4.7, 39.54], [-0.04, 3.13, 38.47], [1.32, 0.76, 38.47], [4.05, 0.76, 38.47], [2.69, 3.13, 38.47], [2.69, 1.55, 37.39], [2.69, 4.7, 36.32], [4.05, 2.34, 36.32], [1.32, 2.34, 36.32], [-0.04, 4.7, 36.32], [-0.04, 3.13, 35.25], [2.69, 1.55, 34.18], [1.32, 3.92, 34.18], [-1.41, 3.92, 34.18], [-0.04, 1.55, 34.18], [2.69, 4.7, 33.11], [-0.04, 3.13, 32.03], [1.32, 0.76, 32.03], [4.05, 0.76, 32.03], [2.69, 3.13, 32.03], [2.69, 1.55, 30.96]], "relaxed_positions_A": [[2.73, 1.58, 7.65], [0.0, 3.16, 8.81], [0.0, 0.0, 9.97], [0.0, 3.15, 12.19], [0.0, 0.0, 13.31], [2.73, 1.58, 14.42], [0.0, 0.0, 16.65], [2.73, 1.58, 17.76], [0.0, 3.15, 18.88], [2.73, 1.58, 21.1], [0.0, 3.15, 22.22], [2.73, 4.73, 23.36], [-0.02, 3.15, 25.62], [2.71, 4.72, 26.65], [2.71, 1.57, 28.04], [2.68, 4.71, 42.6], [4.05, 2.34, 42.6], [1.32, 2.34, 42.6], [-0.04, 4.71, 42.6], [-0.04, 3.13, 41.52], [2.68, 1.56, 40.45], [1.32, 3.92, 40.45], [-1.41, 3.92, 40.45], [-0.04, 1.56, 40.45], [2.68, 4.71, 39.38], [-0.04, 3.13, 38.31], [1.32, 0.77, 38.31], [4.05, 0.77, 38.31], [2.68, 3.13, 38.31], [2.68, 1.56, 37.24], [2.69, 4.71, 36.23], [4.05, 2.35, 36.21], [1.32, 2.35, 36.2], [-0.04, 4.7, 36.2], [-0.04, 3.13, 35.15], [2.69, 1.55, 34.06], [1.34, 3.92, 34.12], [-1.42, 3.93, 34.11], [-0.05, 1.53, 34.12], [2.68, 4.7, 32.96], [-0.04, 3.13, 32.24], [1.36, 0.76, 31.91], [4.02, 0.79, 31.91], [2.67, 3.08, 31.92], [2.69, 1.54, 30.92]], "largest_force_eV_per_A": 0.049}, "run_times": ["structure search with the learned potential PET-MAD and D3 (45 atoms): 132 s on 16 vCPUs (AMD EPYC).", "r²SCAN+rVV10 potentials and edges of a bulk crystal in our DFT code (3 atoms): 4 s on 16 vCPUs (AMD EPYC).", "HSE06 band edges of a bulk crystal in our DFT code (3 atoms): 5 s on 16 vCPUs (AMD EPYC).", "r²SCAN+rVV10 relaxation of a slab in our DFT code, 7 runs (15 to 45 atoms): 22 to 1,419 s each on 16 vCPUs (Intel Xeon).", "r²SCAN+rVV10 single point of a slab in our DFT code, 2 runs (45 atoms): 153 to 197 s each on 60 vCPUs (AMD EPYC).", "r²SCAN+rVV10 single point of a slab in our DFT code, 3 runs (15 to 30 atoms): 17 to 293 s each on 16 vCPUs (AMD EPYC, Intel Xeon)."]}